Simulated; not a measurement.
{"material": "amorphous Si₁₈Ge₉Te₇₃", "family": "chalcogenide glasses", "design": {"Ge": 9, "As": 0, "Sb": 0, "Si": 18, "Ga": 0, "chalcogens": {"Te": 100}}, "nominal_atomic_percent": {"Si": 18, "Ge": 9, "Te": 73.0}, "method": "One small cell of this glass, which a learned potential quenched from the melt. r²SCAN-D3 in the DFT code relaxed the atoms without spin, in a cell whose volume the potential had set, and HSE06 was run on the result. A gap lies between a cell's highest filled and lowest empty levels at Γ. The gap without tail states leaves about four orbitals per hundred atoms out of each band. The formation energy is from the elements' crystals, with no correction. The quench is many orders of magnitude faster than any real melt's, and the glass has no hydrogen or pores, so a deposited film may be denser or lighter. This composition may crystallise or unmix when it is really melted. In tests r²SCAN-D3 lowered the potential's resting cells by 20 to 75 meV/atom, so the potential's structures are approximate.", "check_against_measurements": "None of these values has been checked against measurements.", "atoms_in_the_cell": {"Ge": 7, "Si": 15, "Te": 59}, "shows_crystalline_order": false, "formation_energy_ev_per_atom": 0.042, "r2scan_gap_ev": 0.345, "r2scan_gap_without_tail_states_ev": 1.055, "hse06_gap_ev": 0.639, "hse06_gap_without_tail_states_ev": 1.401, "relaxation": {"converged": true, "steps": 10, "energy_change_ev": -1.72, "largest_force_left_ev_per_angstrom": 0.056}, "structure_from_the_learned_potential": {"cubic_cell_side_angstrom": 14.33, "positions_angstrom": {"Ge": [[2.81, 5.407, 1.897], [5.74, 10.531, 7.388], [11.636, 11.247, 2.016], [12.392, 9.296, 5.273], [12.209, 5.625, 13.591], [9.028, 13.109, 11.681], [8.216, 11.293, 10.242]], "Si": [[12.41, 13.48, 1.391], [13.896, 5.802, 4.163], [11.56, 5.633, 3.721], [7.092, 8.512, 12.35], [9.892, 3.852, 7.077], [0.569, 3.706, 11.387], [6.198, 5.041, 7.684], [2.828, 1.408, 10.85], [6.223, 5.506, 0.362], [11.684, 4.663, 9.702], [5.559, 2.695, 1.534], [0.458, 10.479, 8.909], [11.57, 12.058, 8.974], [5.46, 13.863, 10.572], [2.96, 4.248, 5.488]], "Te": [[4.06, 6.748, 0.015], [3.579, 6.326, 4.228], [9.163, 9.003, 10.965], [5.362, 7.563, 10.725], [6.947, 5.423, 10.079], [11.451, 2.44, 8.497], [0.522, 3.619, 5.052], [6.824, 6.71, 5.884], [13.706, 10.141, 3.07], [8.156, 6.963, 14.062], [3.937, 14.238, 12.581], [12.964, 13.497, 7.41], [11.569, 13.315, 11.158], [12.895, 0.123, 3.666], [8.885, 13.063, 14.283], [14.164, 3.868, 13.771], [3.012, 2.796, 1.467], [7.509, 2.933, 7.137], [7.356, 10.374, 1.659], [0.445, 6.571, 1.933], [6.103, 10.557, 13.471], [2.251, 0.497, 5.694], [7.789, 8.882, 7.248], [10.393, 7.792, 4.197], [10.692, 9.58, 0.204], [5.526, 11.304, 10.049], [0.163, 13.447, 14.265], [9.992, 14.23, 4.217], [10.508, 3.52, 4.657], [4.365, 2.184, 5.031], [7.65, 0.781, 10.772], [0.321, 1.32, 10.574], [6.566, 4.694, 2.75], [2.208, 8.666, 8.981], [4.48, 13.352, 1.65], [1.418, 14.073, 3.169], [1.948, 9.97, 12.373], [10.422, 6.133, 8.044], [9.249, 12.054, 7.956], [0.971, 12.051, 10.825], [0.592, 11.676, 6.688], [3.098, 3.842, 11.453], [10.781, 4.992, 1.39], [1.72, 11.161, 0.523], [14.046, 5.543, 9.878], [14.197, 7.411, 6.044], [9.857, 11.501, 3.991], [12.776, 8.187, 13.394], [6.427, 3.263, 13.543], [5.376, 9.306, 3.25], [6.272, 12.567, 5.859], [6.605, 0.576, 2.466], [4.046, 0.646, 8.789], [3.633, 4.882, 7.854], [10.788, 0.704, 0.216], [3.479, 9.421, 6.623], [12.396, 9.662, 9.186], [4.188, 11.737, 4.1], [10.463, 4.629, 11.884]]}}, "structure_relaxed_by_dft": {"cubic_cell_side_angstrom": 14.33, "positions_angstrom": {"Ge": [[2.754, 5.313, 1.93], [5.729, 10.579, 7.314], [11.519, 10.848, 1.996], [12.382, 9.32, 5.354], [12.084, 5.611, 13.707], [9.073, 13.079, 11.554], [8.354, 11.263, 10.086]], "Si": [[12.218, 13.114, 1.614], [13.935, 5.849, 4.283], [11.597, 5.564, 3.794], [7.179, 8.645, 12.422], [9.825, 3.877, 7.08], [0.623, 3.866, 11.483], [6.012, 5.181, 7.747], [3.013, 1.709, 10.939], [6.229, 5.554, 0.257], [11.565, 4.62, 9.787], [5.546, 2.769, 1.336], [0.568, 10.591, 8.854], [11.634, 12.064, 8.924], [5.558, 14.006, 10.446], [2.874, 4.205, 5.552]], "Te": [[4.033, 6.826, 0.226], [3.641, 6.139, 4.231], [9.19, 8.975, 10.917], [5.35, 7.613, 11.009], [6.912, 5.539, 10.054], [11.13, 2.369, 8.674], [0.454, 3.59, 5.107], [6.608, 6.864, 5.947], [13.585, 9.675, 2.949], [8.148, 7.116, 14.178], [4.061, 14.258, 12.479], [13.339, 13.5, 7.708], [11.601, 13.29, 11.132], [12.896, 13.982, 3.865], [8.72, 12.91, 14.118], [14.06, 3.926, 13.808], [3.006, 2.734, 1.446], [7.364, 3.078, 7.232], [7.439, 10.583, 1.923], [0.482, 6.598, 2.0], [6.186, 10.715, 13.437], [2.323, 0.284, 5.344], [7.81, 8.947, 7.18], [10.354, 7.603, 4.524], [10.778, 9.809, 14.019], [5.669, 11.373, 9.978], [14.079, 13.143, 14.196], [9.933, 13.639, 4.594], [10.505, 3.39, 4.701], [4.296, 2.161, 5.046], [7.807, 0.756, 10.492], [0.538, 1.526, 10.522], [6.804, 4.593, 2.523], [2.224, 8.682, 9.058], [4.529, 13.389, 1.679], [1.257, 14.127, 2.782], [2.137, 10.172, 12.126], [10.523, 6.105, 8.004], [9.348, 12.094, 7.777], [1.294, 12.311, 10.561], [0.581, 11.554, 6.521], [3.128, 4.083, 11.776], [10.789, 4.789, 1.496], [1.735, 11.279, 0.37], [13.921, 5.514, 9.867], [14.244, 7.495, 6.119], [9.705, 10.952, 3.992], [12.802, 8.115, 13.294], [6.321, 3.351, 13.303], [5.331, 9.628, 3.328], [6.15, 12.8, 5.973], [6.668, 0.674, 2.224], [4.284, 1.086, 8.826], [3.482, 4.811, 7.956], [10.745, 0.451, 0.417], [3.474, 9.304, 6.661], [12.545, 9.707, 9.191], [4.046, 12.066, 4.179], [10.344, 4.621, 11.986]]}}, "run_times": ["a learned potential's quench at 0.5 K/ps in LAMMPS, 4 melts to a run, 4 runs (400 atoms): 4,329 to 4,925 s each on 4 vCPUs (AMD EPYC).", "a learned potential's quench of 6 small cells in LAMMPS (78 atoms): 200 s on 4 vCPUs (AMD EPYC).", "r²SCAN-D3 relaxation, 6 runs (78 to 81 atoms): 97 to 627 s each on 16 vCPUs (AMD EPYC, Intel Xeon).", "r²SCAN-D3 single point, 6 runs (78 to 81 atoms): 10 to 36 s each on 16 vCPUs (AMD EPYC).", "HSE06 single point, 6 runs (78 to 81 atoms): 26 to 81 s each on 16 vCPUs (AMD EPYC)."]}